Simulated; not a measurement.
{"property": "local vibrational modes of a defect", "host": "β-Si₃N₄", "formula": "Si3N4", "defect": "an interstitial H", "symbol": "H_i", "charge": "+1", "space_group_of_the_host": "P6_3/m", "series": ["Local modes of an interstitial atom in β-Si₃N₄", "Local modes of H_i in β-Si₃N₄, by charge", "Local modes of H_i(+1) across hosts"], "method": "Every value is calculated by DFT, and not measured, in the plane-wave PAW program VASP 6.6.1, and is in the meta-GGA r²SCAN unless it's under another method's name. The cell has 84 sites, on the lattice of r²SCAN in our DFT code, with one mean-value k-point, a cutoff of 500 eV and the PAW files H_GW, N_GW_new and Si. Its charge has a uniform background, and its forces no correction for that. Each run began with a rough one in PBEsol, from neutral atoms, whose mismatch in charge can set off a BRMIX warning there. The form and spin that it starts from were the lowest at this charge in HSE06, in a search of many sites, shapes and spins in our DFT code, on an earlier build, in which this charge is stable for some Fermi levels. That leaves out states whose carrier spreads into the host's bands. Such a search misses a lower form in about 4% of cases. r²SCAN relaxed that start, and moved the light atom (H#1) by ±0.02 Å along three axes. The other force constants began as the perfect supercell's in r²SCAN, with guessed springs for new bonds. Those that a local mode needs were then calculated, by further moves along it, until at least 95% of it lay along calculated moves. That analysis is by our own code. To compare methods, the screened hybrid HSE06 and the GGAs PBEsol and RPBE were each set to relax the defect in that cell, and to move it there along the highest of those modes, up to three (only the highest of a degenerate set), allowing for a small change in their shape. All keep that one lattice. Each method's own would change its values. A stretch's anharmonic levels solve Schrödinger's equation on r²SCAN's curve along that mode alone. That leaves out its coupling to bends, rotation and the neighbours' own motion, which matters most for H between two atoms or in a strong hydrogen bond. There is no dispersion term, spin–orbit coupling, temperature or zero-point expansion of the lattice.", "lab_check": "For modes of H, r²SCAN passed a check against 43 measured lines, mostly stretches, in Si, Ge, III–V and II–VI compounds and oxides. Taking the anharmonic fundamental where one is given, it was 3.3% off on average and 12% at worst, and its changes between defects in one host were 15% off, with the right sign in all 61 that were over 3%. Ten of those stretches have only a harmonic value, which was 5% too high on average. With the same anharmonic shifts, HSE06 was about 4% off (mostly too high), PBEsol 6% (mostly too low) and RPBE 3%. Over both H and heavier atoms, 45 isotope shifts were 4.6% off. Most of the measured lines were read in abstracts, reviews and tables, and no mode in a gap of the host's bands was among them.", "known_error": "In 95 defects in oxides, nitrides and other crystals with wide gaps, a cell of about twice this size changed local modes by 0.5% on average and 2.6% at most, but for one that relaxed otherwise. A 2×2×2 k-mesh changed those of about 120 defects by 0.2% on average and 3% at most. Harder PAW files at 950 eV changed 115 defects' modes by 0.5% on average and 7% at most. Moving every atom changed three defects' by at most 0.2%. A mode near a band's edge can count as local in one cell and not in another, and one can be missed if it's weakly localised, above all in a gap, or if it lies mostly on a displaced neighbour. Under 1,000 cm⁻¹ HSE06's values, which come from its forces, are now and then rough. ", "definitions": "A local mode here lies outside the perfect crystal's phonon bands (over 1% above their top, or in a gap and 2.5% clear of them), and has at least 30% of its kinetic energy on the light atoms and their neighbours. The defect's other atoms may have modes of their own, which are given apart, and only where they were calculated and lie over 2% above the bands. The point group is that of the atoms within about 3 Å of the defect, to 0.05 Å. Modes that it makes degenerate are given as one, at their mean, since the cell's shape and its k-points can split them, and can lower the point group too. Wavenumbers are harmonic unless they're called anharmonic, and are for each element's commonest isotope. Whether a mode shows in infrared absorption or Raman scattering isn't calculated. A light atom's force constants and own wavenumbers are with every other atom held, along its three principal axes, and aren't lines of a spectrum. Its quartiles are those of the wavenumbers among which its kinetic energy along that axis is shared once all atoms move. Inside the host's bands these are rough, since they rest mostly on the perfect crystal's force constants, and are no sharp lines. A small v is a vacancy.", "structure_in_r²SCAN": {"shape": "One H lies between the sites, with 1 N at 1.08 Å.", "point_group": "C3", "atoms_Å": {"H#1": "0.000 0.000 0.000", "N#2": "0.000 0.000 -1.078", "N#3": "0.000 -0.001 1.628", "Si#4": "-0.212 -1.814 -1.220", "Si#5": "-1.464 1.090 -1.220", "Si#6": "1.676 0.722 -1.220"}, "largest_force_left_eV/Å": 0.005}, "electrons_in_r²SCAN": {"net_spin_μB": 0, "least_gap_within_one_spin_at_the_k_point_eV": 5.5, "energies_of_other_net_spins_above_it_unrelaxed_eV": {"2 μB": 5.52}}, "top_of_the_host's_phonon_bands_in_r²SCAN": "1121 cm⁻¹, from the force constants of a perfect cell of 168 sites. Those lack the long-range field of the longest longitudinal optical waves, which may lie higher, or in a gap. Without that field a gap among the optical bands can also close, and a mode in it then isn't listed.", "local_modes": [{"r²SCAN_wavenumber_cm⁻¹": 2438, "degeneracy": 1, "lies": "117% above the host's phonon bands", "motion": "It mainly stretches N#2–H#1.", "shares_of_its_kinetic_energy": {"H#1": 0.92, "N#2": 0.07}, "moves_for_a_longest_of_1": {"H#1": "0.00 0.00 1.00", "N#2": "0.00 0.00 -0.07"}, "changes_of_bonds_with_those_moves": {"H#1–N#2": 1.07}, "direction_of_H#1's_move": "0° from the c axis", "isotopes_in_r²SCAN": [{"change": "D in place of H at H#1", "wavenumber_cm⁻¹": 1792, "shift_cm⁻¹": -645.7, "ratio_of_H's_to_D's": 1.36}, {"change": "¹⁵N in place of ¹⁴N at N#2", "wavenumber_cm⁻¹": 2433, "shift_cm⁻¹": -5.5}], "anharmonic_in_r²SCAN": {"fundamental_cm⁻¹": "not given, as the stretch pulls on the neighbours too hard for one coordinate to describe it, which makes its harmonic value rough too", "change_in_N#2–H#1_in_Å_and_energy_in_eV": ["-0.307 2.568", "-0.154 0.393", "0.000 0.000", "0.154 0.147", "0.307 0.347", "0.461 0.469", "0.615 0.632", "0.769 1.267"]}, "by_method_cm⁻¹": {"r²SCAN": 2438, "HSE06": 2513, "PBEsol": 2099, "RPBE": 2334}, "methods'_range_as_%_of_their_mean": 17.7}, {"r²SCAN_wavenumber_cm⁻¹": 1384, "degeneracy": 2, "split_in_this_cell_into_cm⁻¹": [1386, 1383], "lies": "23% above the host's phonon bands", "motion": "H#1 moves across its bond to N#2: a bend, or wag.", "shares_of_its_kinetic_energy": {"H#1": 0.93, "N#2": 0.04}, "isotopes_in_r²SCAN": [{"change": "D in place of H at H#1", "no_value": "It then mixes with other modes, or no longer counts as local."}], "by_method_cm⁻¹": {"r²SCAN": 1386, "HSE06": 1380, "PBEsol": 1353, "RPBE": 1348}, "methods'_range_as_%_of_their_mean": 2.8}, {"r²SCAN_wavenumber_cm⁻¹": 765, "degeneracy": 2, "split_in_this_cell_into_cm⁻¹": [765, 765], "lies": "in the gap between the host's phonon bands, from 735 to 854 cm⁻¹, but so near them that the longest longitudinal optical waves, which the cell lacks, may reach it", "motion": "It's mostly a motion of other atoms, with under a tenth of its kinetic energy on H#1.", "shares_of_its_kinetic_energy": {"N#2": 0.62, "Si#4": 0.06, "Si#5": 0.06, "Si#6": 0.06, "H#1": 0.02}, "isotopes_in_r²SCAN": [{"change": "D in place of H at H#1", "no_value": "It then mixes with other modes, or no longer counts as local."}], "by_method_cm⁻¹": {"r²SCAN": 765, "HSE06": 771, "PBEsol": 766, "RPBE": 767}, "methods'_range_as_%_of_their_mean": 0.8}], "light_atoms_in_r²SCAN": [{"atom": "H#1", "neighbours_Å": {"N#2": 1.078}, "nearest_N_O_or_F_that_it_faces": "N#3, at 1.63 Å from it and 2.71 Å from N#2, with an angle of 180° at the H", "principal_axes": [{"axis": "0.00 0.00 1.00", "force_constant_eV/Å²": 20.4, "own_wavenumber_cm⁻¹": 2348, "quartiles_cm⁻¹": [2440, 2440, 2440]}, {"axis": "0.72 0.70 0.00", "force_constant_eV/Å²": 6.78, "own_wavenumber_cm⁻¹": 1352, "quartiles_cm⁻¹": [1390, 1390, 1390]}, {"axis": "0.70 -0.72 0.00", "force_constant_eV/Å²": 6.74, "own_wavenumber_cm⁻¹": 1349, "quartiles_cm⁻¹": [1380, 1380, 1380]}], "harmonic_zero_point_energy_saved_by_D_meV": 90}], "bonds_by_method_Å": {"H#1–N#2": {"r²SCAN": 1.078, "HSE06": 1.073, "PBEsol": 1.113, "RPBE": 1.088}, "H#1···N#3": {"r²SCAN": 1.628, "HSE06": 1.627, "PBEsol": 1.569, "RPBE": 1.614}}, "host_crystal": {"primitive_cell_Å": ["0.0000 0.0000 -2.9061", "3.8027 -6.5865 0.0000", "-7.6055 0.0000 0.0000"], "supercell_matrices": {"84 sites": [[2, 1, 0], [2, -1, -1], [-2, 0, -1]]}}, "run_times": ["r²SCAN relaxation, force constants and local modes, in VASP, in the small cell (85 atoms): 2,333 s on 16 vCPUs (AMD EPYC).", "HSE06 relaxation and displacements, in VASP, in the small cell (85 atoms): 1,370 s on 16 vCPUs (Intel Xeon).", "PBEsol relaxation and displacements, in VASP, in the small cell (85 atoms): 415 s on 16 vCPUs (AMD EPYC).", "RPBE relaxation and displacements, in VASP, in the small cell (85 atoms): 246 s on 16 vCPUs (AMD EPYC).", "r²SCAN single point at another spin, in VASP, in the small cell (85 atoms): 149 s on 16 vCPUs (AMD EPYC)."]}